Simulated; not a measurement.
{"formula": "Zn4MnTe5", "space_group": "Cm", "property": "surface energy and band edges", "of": {"face": "(1 0 0)", "terminations": ["half a plane of ZnTe, with ZnTe at 1.20 Å and MnTe at 2.51 Å beneath it as cut", "half a plane of ZnTe, with Te at 1.20 Å beneath it as cut"]}, "method": {"name": "r²SCAN+rVV10 on a slab", "program": "dft"}, "notes": ["The cut leaves half of one plane on each side, and a face that ends in a whole plane can have very different values.", "The cut breaks 8.7 Zn–Te (2.63 to 2.64 Å) bonds per nm², for the two new faces together.", "The slab's two sides differ, so its energy and stress are their means, and any pair of numbers is in the order of the terminations.", "The slab is bare and stoichiometric. A learned potential (PET-OMat) chose its cut.", "The values leave out spin–orbit coupling.", "The remaining notes are on the crystal's structure and ground state.", "Without a U, the gap in r²SCAN+rVV10 of a compound with moments on an open d shell can be several times too narrow.", "With spin–orbit coupling a gap in r²SCAN+rVV10 is usually too narrow, so it needn't be nearer the real one than the gap without.", "r²SCAN+rVV10 can choose the wrong magnetic order, or give one to a crystal that really has none."], "caution": "Some of these results are doubtful; see the notes after them.", "values": {"mean_surface_energy_J_per_m2": null, "ionisation_energy_eV": null, "electron_affinity_eV": null}, "structure": {"cell": {"a": 14.362, "b": 4.313, "c": 10.618, "beta": 119.38}, "sites": [["Zn", "2a", 0, 0, 0], ["Zn", "2a", 0.1998, 0, 0.7959], ["Zn", "2a", 0.403, 0, 0.6063], ["Zn", "2a", 0.6041, 0, 0.4026], ["Mn", "2a", 0.802, 0, 0.2013], ["Te", "2a", 0.0065, 0, 0.2525], ["Te", "2a", 0.1969, 0, 0.0425], ["Te", "2a", 0.4003, 0, 0.8526], ["Te", "2a", 0.6002, 0, 0.6486], ["Te", "2a", 0.8039, 0, 0.458]], "relaxed_in": "r²SCAN+rVV10", "starting_structure": "a guess, made by putting other elements into another crystal's structure, and relaxing or resizing it with learned potentials", "slab": {"atoms": 60, "thickness_A": 18.8, "surface_cell": {"a": 8.63, "b": 11.46, "gamma": 112.1}}}, "ground_state": {"method": "r²SCAN+rVV10", "program": "dft", "energy_above_hull_meV_per_atom": 11, "magnetic_order": "antiferromagnetic"}, "notes_on_the_results": {"notes": ["As cut, the slab has an electric field inside, from a polar cut or from charge that passes between its sides, and it wasn't relaxed. Another termination of this face needn't have one. Such a field tilts a slab's levels, and makes its energy depend on its thickness. So its figures are unreliable, and none is given as a value.", "The remaining notes are on the crystal's structure and ground state.", "The ground state's band edges weren't searched for again with spin–orbit coupling, so its gap with that may be too wide."], "on_the_method": {"known_error": "None applies, since it gives no value."}}, "run_times": {"this_property": ["The learned potential PET-OMat, first guess at the structure, which DFT may not use (20 atoms): 7 s on 4 vCPUs (AMD EPYC).", "The learned potential PET-OMat, screening and relaxations of candidate slabs, 8 runs: from 8 s (at most 96 atoms) to 4.2 min (at most 96 atoms, 12 faces) on 16 vCPUs, summing to 11 min.", "r²SCAN+rVV10 relaxation in a fixed cell, 3 runs (100 atoms, 2 k-points, spin-polarised, cell with vacuum, 4 steps): 1.7 to 6.5 min each on 16 vCPUs, summing to 9.9 min.", "r²SCAN+rVV10 relaxation in a fixed cell, 3 runs (160 atoms, 2 k-points, spin-polarised, cell with vacuum): from 3.9 min to 6.5 min (both of those: 4 steps) on 32 vCPUs (Intel Xeon), summing to 15 min.", "r²SCAN+rVV10 single point, 28 runs (spin-polarised): from 13 s (20 atoms, 24 k-points) to 17 min (60 atoms, 35 k-points, cell with vacuum) on 16 vCPUs, summing to 2.3 h.", "r²SCAN+rVV10 single point with band energies, 2 runs (spin-polarised): 21 s (20 atoms, 18 k-points, bands at 1 k-point) and 41 min (160 atoms, 2 k-points, bands at 10 k-points, cell with vacuum) on 16 vCPUs (Intel Xeon).", "r²SCAN+rVV10 single point with band energies, 2 runs (160 atoms, spin-polarised, cell with vacuum): 30 min (3 k-points, bands at 11 k-points) and 46 min (4 k-points, bands at 14 k-points) on 32 vCPUs (Intel Xeon).", "HSE06 single point with band energies (20 atoms, 18 k-points, bands at 1 k-point, spin-polarised): 86 s on 32 vCPUs (Intel Xeon).", "HSE06 single point, 3 runs (100 atoms, spin-polarised, cell with vacuum): from 10 min (1 k-point) to 16 min (2 k-points) on 16 vCPUs, summing to 39 min.", "Together these used 114 vCPU-hours.", "These runs were for 8 cuts of its faces together."]}}